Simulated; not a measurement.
{"series": "Wet etching by HF₂⁻, with 3 further water molecules: Si–H, with H or NH₂ on the centre", "what_changes": "the number of NH₂ groups on the centre", "about": "These values are gathered from the members' own records, and the series may have further members that aren't given here. A pair of members is compared in the methods that have both. The methods disagree on it if two put it in opposite orders, each by more than any stated margin, and it's otherwise too close to tell if one is within that margin. Signs are counted likewise. A percentage is null where the mean size is within the margin. Agreement between methods doesn't show that they're right.", "quantities": [{"quantity": "the free-energy barrier at 25 °C, in kJ/mol, as the largest rise from the separate reactants, their complex or an intermediate", "methods_and_checks": ["Each cluster is a free molecule, whose name gives the bond that breaks after a dash, or as atoms 1 and 2 of its SMILES, and one step's rate isn't a film's etch rate. The functionals' values are def2-TZVPD single points by PySCF 2.15.1, in SMD water unless another continuum is named, on B3LYP-D4's structures, which a learned potential proposed, and with B3LYP-D4's vibrations. Any CCSD(T) is Psi4 1.11's DLPNO, with MP2's correction to the basis limit and ωB97M-V's solvation. The separate reactants are the cluster alone, and the etchant with its waters, each at 1 mol/L but for water, which is pure. Every method's barrier is along the path whose top is the lowest found by ωB97M-V, though it may start from a minimum beside that path, and every method's highest free energy is on that same path, which needn't be the lowest by the other methods. These calculations missed their check against measurements. ωB97M-V's barriers are 13 kJ/mol (17%) off on average for molecules in water, and order 49 of 53 clearly different pairs rightly, but its differences are about as far off as the measured ones are large. Against films' etch rates it's 27 kJ/mol (30%) off for Si, Ge and their compounds, and 44 (54%) too low for metals' oxides. It orders only 24 of 35 clear pairs of films rightly, and wrongly makes nitride faster than silica in dilute HF, and Ge slower than Si in H₂O₂."]}, {"quantity": "the path's highest free energy above the separate reactants at 25 °C, in kJ/mol", "methods_and_checks": ["Each cluster is a free molecule, whose name gives the bond that breaks after a dash, or as atoms 1 and 2 of its SMILES, and one step's rate isn't a film's etch rate. The functionals' values are def2-TZVPD single points by PySCF 2.15.1, in SMD water unless another continuum is named, on B3LYP-D4's structures, which a learned potential proposed, and with B3LYP-D4's vibrations. Any CCSD(T) is Psi4 1.11's DLPNO, with MP2's correction to the basis limit and ωB97M-V's solvation. The separate reactants are the cluster alone, and the etchant with its waters, each at 1 mol/L but for water, which is pure. Every method's barrier is along the path whose top is the lowest found by ωB97M-V, though it may start from a minimum beside that path, and every method's highest free energy is on that same path, which needn't be the lowest by the other methods. These calculations missed their check against measurements. ωB97M-V's barriers are 13 kJ/mol (17%) off on average for molecules in water, and order 49 of 53 clearly different pairs rightly, but its differences are about as far off as the measured ones are large. Against films' etch rates it's 27 kJ/mol (30%) off for Si, Ge and their compounds, and 44 (54%) too low for metals' oxides. It orders only 24 of 35 clear pairs of films rightly, and wrongly makes nitride faster than silica in dilute HF, and Ge slower than Si in H₂O₂."], "members": [{"member": "SiH₃–H", "ωB97M-V": 79.3, "PBE0-D3(BJ)": 76.7, "r²SCAN-D4": 74.9, "LC-ωPBE-D3(BJ)": 82.3, "CCSD(T)": 89.3, "ωB97M-V in C-PCM": 75.4}, {"member": "SiH₂(NH₂)–H", "ωB97M-V": 48.2, "PBE0-D3(BJ)": 47.7, "r²SCAN-D4": 40.6, "LC-ωPBE-D3(BJ)": 53.8, "CCSD(T)": 56.1, "ωB97M-V in C-PCM": 54.2}, {"member": "SiH(NH₂)₂–H", "ωB97M-V": 52.7, "PBE0-D3(BJ)": 51.4, "r²SCAN-D4": 36.8, "LC-ωPBE-D3(BJ)": 55.9, "CCSD(T)": 66.7, "ωB97M-V in C-PCM": 57.6}], "agreement": {"margin": 4.0, "all methods": {"on_each_member's_sign": {"agree": 3, "disagree": 0}, "on_each_pair's_order": {"agree": 2, "disagree": 0, "too_close_to_tell": 1}}, "PBE0-D3(BJ) against ωB97M-V": {"on_each_member's_sign": {"agree": 3, "disagree": 0}, "on_each_pair's_order": {"agree": 2, "disagree": 0, "too_close_to_tell": 1}, "mean_difference": -1.47, "mean_absolute_difference_as_percent_of_the_mean_size": 2.4, "mean_absolute_difference_in_changes_between_members_as_percent_of_their_mean_size": 6.8}, "r²SCAN-D4 against ωB97M-V": {"on_each_member's_sign": {"agree": 3, "disagree": 0}, "on_each_pair's_order": {"agree": 2, "disagree": 0, "too_close_to_tell": 1}, "mean_difference": -9.3, "mean_absolute_difference_as_percent_of_the_mean_size": 15.5, "mean_absolute_difference_in_changes_between_members_as_percent_of_their_mean_size": 37.0}, "LC-ωPBE-D3(BJ) against ωB97M-V": {"on_each_member's_sign": {"agree": 3, "disagree": 0}, "on_each_pair's_order": {"agree": 2, "disagree": 0, "too_close_to_tell": 1}, "mean_difference": 3.93, "mean_absolute_difference_as_percent_of_the_mean_size": 6.5, "mean_absolute_difference_in_changes_between_members_as_percent_of_their_mean_size": 8.4}, "CCSD(T) against ωB97M-V": {"on_each_member's_sign": {"agree": 3, "disagree": 0}, "on_each_pair's_order": {"agree": 3, "disagree": 0}, "mean_difference": 10.6, "mean_absolute_difference_as_percent_of_the_mean_size": 17.7, "mean_absolute_difference_in_changes_between_members_as_percent_of_their_mean_size": 19.6}, "ωB97M-V in C-PCM against ωB97M-V": {"on_each_member's_sign": {"agree": 3, "disagree": 0}, "on_each_pair's_order": {"agree": 2, "disagree": 0, "too_close_to_tell": 1}, "mean_difference": 2.33, "mean_absolute_difference_as_percent_of_the_mean_size": 8.2, "mean_absolute_difference_in_changes_between_members_as_percent_of_their_mean_size": 31.8}}}]}